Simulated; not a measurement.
{"property": "nucleation of a metal on a surface: a small cluster, flat against heaped", "metal": "Pt", "atoms": 4, "substrate": "bare RuAl(110)", "series": ["Pt clusters on bare RuAl(110), by the number of atoms", "Clusters of 4 atoms on bare RuAl(110), by the metal", "Clusters of 4 Pt atoms, by the substrate"], "slab": "The slab was cut from the bulk crystal, with 4 atomic layers. The lowest 2 are held at the bulk's places. Its cell has 64 atoms. In r²SCAN+rVV10 this slab is slightly lower with weak magnetic moments, which may be an artefact of the functional.", "method": "Plane-wave PAW DFT, with a dipole correction, a 3×3 k-mesh and 0.15 eV of Gaussian smearing, from which the energies are extrapolated to none. PBEsol (cutoff 420 eV) chose the structures. r²SCAN+rVV10 (570 eV) and RPBE (420 eV) relaxed those again wherever they give a value, with no wider search. All are on r²SCAN+rVV10's lattice. In the DFT code each final energy had a search for lower electronic states with collinear spins, which doesn't try every magnetic order. There is no spin–orbit, zero-point or thermal term, and no vibrations were calculated. The free atom is in each method's lowest state, which needn't be the real atom's.", "search": "The learned potentials PET-MAD-S v1.6.0 and PET-OMat-S v1.0.0 (with D3) and a third one relaxed 450 random, grown and altered starts, and any that split or came within 4.3 Å of its periodic image was dropped. PBEsol at 420 eV on a 2×2 k-mesh shifted off Γ began to relax 20 of their low structures, and went on with 8, of which 4 had the full settings. A potential also chose some of the relaxations' steps, but every structure here ends on DFT's own forces (at most 0.06 eV/Å, or 0.08 in the other relaxed methods).", "definitions": "A cluster is heaped if an atom sits on top of others, or stands over 1.2 Å above one and clearly further from the slab, so an upright one counts. Any other is called flat, and can be tilted, puckered or even three-dimensional. Either may be a saddle. One under which a bond of the slab has parted counts apart, as reacted. Reactions, alloying and defects weren't searched for. But for their difference, the energies are of the lower of flat and heaped, and a positive binding is a gain.", "known_errors": "This method missed our own marks against measurements. In r²SCAN+rVV10, dimers' binding on metals had a median error of 47% (0.09 eV; always guessing the measured median gives 34%), too strong in 6 of 14, with the right sign in 10 of 11 changes over 0.1 eV. Lone atoms' binding, nearly all on metals, had a median error of 26% (0.53 eV; always guessing the measured median gives 15%), too strong in 21 of 26, with the right sign in 48 of 62 changes over 0.1 eV. Whether the flat cluster of six is the lower gave the observed wetting in 50 of 59 pairs, and wrongly said 'wets' in 9 and 'does not wet' in 0, while guessing that metals alone are wetted gets 50. No nitride, silica or passivated face was among these. A search of twice the effort from another seed, on 25 random pairs of this sort, ended over 0.1 eV lower for 8 of 129 structures and as much higher for 1 (by at most 1.2 eV, or 11% of that one's binding against free atoms). It found 6 forms that the first hadn't, and missed 3. With a denser mesh (and a metal one layer thicker) or a wider sheet, the binding per atom of 12 clusters of four against free atoms moved by at most 0.09 eV (2%). Heaped less flat moved by at most 0.11 eV (10% of its mean size), but for one case whose new search missed the lowest heap, by 2.0 eV.", "doubts": ["Some of these results are doubtful; see the notes after them."], "energies_eV": {"heaped less flat, for the whole cluster (positive if flat is lower)": {"PBEsol": 1.43, "r²SCAN+rVV10": 1.6, "RPBE": 1.18}, "binding per atom, against lone adatoms": {"PBEsol": 0.21, "r²SCAN+rVV10": 0.15, "RPBE": 0.06}, "binding of the last atom, against a lone adatom": {"PBEsol": 0.12, "r²SCAN+rVV10": 0.08, "RPBE": -0.11}, "energy per atom over the bulk metal": {"PBEsol": 0.13, "r²SCAN+rVV10": 0.12, "RPBE": -0.09}, "binding per atom, against free atoms": {"PBEsol": 6.29, "r²SCAN+rVV10": 5.99, "RPBE": 4.92}, "binding against two clusters, of 2 and 2 atoms": {"PBEsol": 0.65, "r²SCAN+rVV10": 0.68, "RPBE": 0.29}}, "agreement_on_the_sign": {"heaped less flat, for the whole cluster (positive if flat is lower)": "all 3 methods agree", "binding per atom, against lone adatoms": "all 3 methods agree"}, "structures_in_PBEsol": {"surface_cell_ang": [[11.91, 0.0], [-5.95, 8.42]], "flat": {"shape": "planar", "raised_atoms": 0, "distances_between_neighbours_ang": [2.61, 2.62, 2.7, 3.06], "each_atom's_nearest_in_the_slab_ang": ["Ru 2.59, Ru 2.60, Al 2.64, Al 2.83", "Al 2.41, Al 2.43, Ru 2.63, Ru 2.72", "Al 2.40, Al 2.41, Ru 2.71", "Al 2.41, Al 2.43, Ru 2.67, Ru 2.69"], "heights_over_the_clean_slab's_highest_atom_but_H_ang": [1.9, 1.77, 1.8, 1.75], "largest_move_of_a_slab_atom_but_H_ang": 0.4, "bader_charge_e": -3.38, "atoms'_Hirshfeld_moments_muB": [0.0, 0.0, 0.0, 0.0], "moment_of_the_cell_muB": 0.0, "work_function_eV": 4.93, "binding_within_the_cluster_lifted_off_and_frozen_eV": 9.75, "binding_of_that_frozen_cluster_to_the_slab_eV": 15.4, "distance_to_its_periodic_image_ang": 5.1, "atoms_from_its_middle_ang": ["Pt -0.42 -0.57 0.09", "Pt 1.16 -2.64 -0.04", "Pt 1.16 1.62 0.00", "Pt -1.90 1.59 -0.05"], "nearest_slab_atoms_ang": ["Al 2.73 1.66 -1.82", "Al -3.52 1.80 -1.82", "Al 2.77 -2.72 -1.83", "Al -0.32 1.44 -1.90", "Al -0.53 -2.43 -1.78", "Ru -2.24 -0.45 -1.75", "Ru 1.41 -0.54 -1.75", "Ru 0.94 -4.62 -1.76", "Ru -1.69 3.66 -1.77", "Ru 1.03 3.66 -1.77"]}, "heaped": {"shape": "three-dimensional", "raised_atoms": 1, "distances_between_neighbours_ang": [2.51, 2.54, 2.61, 2.73, 3.31], "each_atom's_nearest_in_the_slab_ang": ["Al 3.65", "Al 2.42, Ru 2.46, Ru 2.55", "Al 2.41, Ru 2.53, Ru 2.58", "Ru 2.51, Ru 2.51, Al 2.53, Al 2.85"], "heights_over_the_clean_slab's_highest_atom_but_H_ang": [3.48, 1.88, 1.86, 1.81], "largest_move_of_a_slab_atom_but_H_ang": 0.26, "bader_charge_e": -2.13, "atoms'_Hirshfeld_moments_muB": [0.0, 0.0, 0.0, 0.0], "moment_of_the_cell_muB": 0.0, "work_function_eV": 4.96, "binding_within_the_cluster_lifted_off_and_frozen_eV": 10.75, "binding_of_that_frozen_cluster_to_the_slab_eV": 12.96, "distance_to_its_periodic_image_ang": 6.5, "atoms_from_its_middle_ang": ["Pt 0.08 0.28 1.22", "Pt -0.86 1.97 -0.38", "Pt 1.74 -0.91 -0.40", "Pt -0.96 -1.34 -0.45"], "nearest_slab_atoms_ang": ["Al 1.97 0.64 -2.23", "Al -1.04 0.44 -2.24", "Ru 0.49 2.72 -2.29", "Ru -2.65 -1.60 -2.27", "Ru 0.51 -1.75 -2.44", "Ru -2.50 2.65 -2.21", "Ru 3.45 -1.55 -2.21", "Al -1.09 -3.68 -2.06", "Al 2.05 -3.73 -2.15", "Al -1.03 4.79 -2.19"]}}, "lone_adatom": {"binding_against_the_free_atom_eV": {"PBEsol": 6.08, "r²SCAN+rVV10": 5.84, "RPBE": 4.86}, "in_PBEsol": {"each_atom's_nearest_in_the_slab_ang": ["Al 2.39, Al 2.39, Ru 2.65, Ru 2.65"], "heights_over_the_clean_slab's_highest_atom_but_H_ang": [1.72], "largest_move_of_a_slab_atom_but_H_ang": 0.16, "bader_charge_e": -1.08, "atoms'_Hirshfeld_moments_muB": [0.0], "moment_of_the_cell_muB": 0.0, "work_function_eV": 4.68}}, "free_atom's_unpaired_electrons": {"PBEsol": 2.0, "r²SCAN+rVV10": 2.0, "RPBE": 2.0}, "bulk_metal_cohesive_energy_eV": {"PBEsol": 6.41, "r²SCAN+rVV10": 6.11, "RPBE": 4.83}, "clean_slab_in_PBEsol": {"work_function_eV": 4.78}, "other_runs": "Those of the lone adatom, the clean slab and the other references are in this pair's record of two atoms, and each smaller cluster's in its own.", "notes_on_the_results": {"doubts": ["With 4 Pt a learned potential gave a lower structure that came too near its periodic image, such as an endless chain, so a larger cell may hold a lower and longer shape.", "The program questioned the state or energy of the heaped cluster in r²SCAN+rVV10 (unconfirmed_state), the free atom in PBEsol (fractionally_occupied_shell) and the clean slab in r²SCAN+rVV10 (lower_energy_magnetic_state).", "The clean slab is magnetic in r²SCAN+rVV10, which may be an artefact, and the energies there include whatever of that magnetism the metal quenches."]}, "run_times": ["relaxations with a learned potential, and not DFT, 5 runs (68 atoms): 1 to 15 s each on one shared H100.", "search for a cluster's structures on the learned potential PET-MAD-S v1.6.0 (68 atoms): 331 s on 8 vCPUs (AMD EPYC).", "search for a cluster's structures on the learned potential PET-OMat-S v1.0.0 (68 atoms): 163 s on 8 vCPUs (Intel Xeon).", "PBEsol points of a first look at a cluster, in the DFT code, 10 runs (68 atoms): 9 to 12 s each on one H100.", "PBEsol points of a first look at a cluster (first steps chosen on PET-MAD-S v1.6.0, corrected to them), in the DFT code, 7 runs (68 atoms): 17 to 27 s each on one H100.", "PBEsol points of a first look at a cluster (first steps chosen on PET-OMat-S v1.0.0, corrected to them), in the DFT code, 3 runs (68 atoms): 14 to 16 s each on one H100.", "PBEsol points that relax a cluster (first steps chosen on PET-MAD-S v1.6.0, corrected to them), in the DFT code, 3 runs (68 atoms): 14 to 19 s each on one H100.", "PBEsol points that relax a cluster (first steps chosen on PET-OMat-S v1.0.0, corrected to them), in the DFT code (68 atoms): 20 s on one H100.", "PBEsol points that relax a cluster, with the search for lower states (first steps chosen on PET-MAD-S v1.6.0, corrected to them), in the DFT code, 3 runs (68 atoms): 29 to 40 s each on one H100.", "PBEsol points that relax a cluster, with the search for lower states, in the DFT code (68 atoms): 24 s on one H100.", "r²SCAN+rVV10 points that relax a cluster, with the search for lower states (first steps chosen on PET-MAD-S v1.6.0, corrected to them), in the DFT code, 2 runs (68 atoms): 55 to 79 s each on one H100.", "RPBE points that relax a cluster, with the search for lower states (first steps chosen on PET-MAD-S v1.6.0, corrected to them), in the DFT code, 2 runs (68 atoms): 29 to 34 s each on one H100.", "PBEsol single points of a cluster lifted off its slab, with the search for lower states, in the DFT code, 2 runs (4 atoms): 11 to 13 s each on one H100."]}